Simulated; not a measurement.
{"material": "amorphous Mg₄₂Al₃₃Si₂₅ oxide", "family": "silicate, aluminate and oxynitride glasses", "design": {"Al": 33, "Mg": 42, "Sr": 0, "La": 0, "Y": 0, "Sc": 0, "Ta": 0, "Ti": 0, "nitrogen": 0}, "nominal_atomic_percent": {"Mg": 17.39, "Al": 13.66, "Si": 10.35, "O": 58.59}, "method": "One small cell of this glass, which a learned potential quenched from the melt. r²SCAN in the DFT code relaxed the atoms without spin, in a cell whose volume the potential had set, and HSE06 was run on the result. A gap lies between a cell's highest filled and lowest empty levels at Γ, so tail and defect states count. The formation energy is from the elements' crystals and O₂ and N₂ molecules, with no correction. The quench is many orders of magnitude faster than any real melt's, and the glass has no hydrogen or pores, so a deposited film may be denser or lighter. This composition may crystallise or unmix when it is really melted.", "check_against_measurements": "None of these values has been checked against measurements.", "atoms_in_the_cell": {"Al": 12, "Mg": 14, "O": 48, "Si": 8}, "shows_crystalline_order": false, "formation_energy_ev_per_atom": -2.991, "r2scan_gap_ev": 3.843, "hse06_gap_ev": 4.908, "relaxation": {"converged": true, "steps": 5, "energy_change_ev": -0.063, "largest_force_left_ev_per_angstrom": 0.045}, "structure_from_the_learned_potential": {"cubic_cell_side_angstrom": 9.979, "positions_angstrom": {"Al": [[7.881, 4.491, 5.535], [7.916, 8.802, 3.493], [2.143, 6.396, 3.447], [1.94, 2.251, 8.847], [5.839, 0.9, 4.032], [0.808, 0.493, 3.858], [5.26, 4.824, 7.001], [4.768, 4.199, 1.668], [6.711, 1.917, 1.261], [7.061, 4.333, 9.364], [7.603, 7.374, 8.603], [3.038, 6.758, 6.572]], "Mg": [[0.993, 9.085, 1.752], [6.505, 2.085, 6.796], [9.707, 1.77, 6.415], [1.78, 2.921, 2.846], [0.166, 5.163, 7.954], [4.784, 6.591, 9.392], [9.174, 0.14, 8.94], [4.386, 3.599, 4.361], [9.588, 5.186, 2.554], [4.099, 9.676, 8.451], [6.585, 5.938, 3.835], [3.321, 8.79, 3.929], [3.676, 0.981, 1.555], [8.534, 2.636, 3.712]], "O": [[3.203, 6.912, 4.82], [0.223, 7.932, 6.066], [0.357, 1.787, 9.434], [7.072, 1.596, 2.928], [1.459, 2.908, 7.158], [1.56, 6.366, 9.739], [6.286, 5.197, 5.656], [8.153, 7.258, 4.345], [3.908, 3.839, 6.512], [8.841, 4.051, 9.378], [4.414, 6.272, 7.533], [0.207, 1.956, 4.466], [4.508, 0.124, 3.265], [6.241, 3.595, 0.825], [3.786, 2.867, 2.229], [1.874, 5.077, 2.156], [8.165, 2.873, 5.941], [1.783, 0.837, 2.424], [8.125, 1.709, 0.312], [5.07, 5.06, 3.117], [2.322, 3.813, 4.591], [5.674, 0.625, 0.76], [9.516, 9.442, 3.189], [6.764, 8.542, 2.172], [9.443, 6.691, 1.392], [0.521, 6.144, 4.105], [6.933, 9.607, 4.873], [6.228, 3.702, 7.969], [7.487, 8.837, 9.632], [8.123, 4.585, 3.765], [1.862, 9.662, 5.038], [8.007, 0.565, 7.188], [6.665, 6.041, 9.275], [0.637, 0.24, 7.338], [3.904, 5.256, 0.502], [9.767, 3.238, 1.835], [7.216, 7.957, 7.013], [9.062, 5.581, 6.257], [5.5, 0.101, 7.106], [1.83, 5.437, 6.783], [1.841, 3.824, 9.704], [4.92, 8.4, 9.936], [3.16, 1.147, 9.377], [0.369, 8.792, 9.966], [2.62, 8.375, 7.223], [9.263, 6.797, 8.68], [5.502, 2.201, 5.094], [2.284, 7.875, 2.536]], "Si": [[2.269, 5.119, 0.554], [9.37, 2.763, 0.314], [6.918, 9.47, 6.592], [9.483, 6.772, 5.204], [0.131, 7.2, 0.041], [2.319, 3.955, 6.208], [1.322, 9.074, 6.485], [6.232, 9.048, 0.704]]}}, "structure_relaxed_by_dft": {"cubic_cell_side_angstrom": 9.979, "positions_angstrom": {"Al": [[7.889, 4.495, 5.552], [7.919, 8.82, 3.492], [2.147, 6.4, 3.432], [1.951, 2.239, 8.841], [5.826, 0.896, 4.041], [0.806, 0.5, 3.858], [5.26, 4.845, 7.005], [4.766, 4.202, 1.688], [6.723, 1.917, 1.274], [7.048, 4.336, 9.371], [7.595, 7.382, 8.604], [3.028, 6.749, 6.562]], "Mg": [[0.987, 9.073, 1.777], [6.486, 2.091, 6.812], [9.7, 1.754, 6.436], [1.78, 2.922, 2.825], [0.166, 5.189, 7.933], [4.773, 6.605, 9.409], [9.185, 0.128, 8.949], [4.371, 3.576, 4.358], [9.585, 5.182, 2.555], [4.111, 9.685, 8.452], [6.59, 5.927, 3.84], [3.322, 8.783, 3.92], [3.688, 0.977, 1.565], [8.502, 2.61, 3.758]], "O": [[3.195, 6.908, 4.816], [0.219, 7.947, 6.039], [0.358, 1.793, 9.424], [7.066, 1.585, 2.934], [1.482, 2.89, 7.153], [1.547, 6.337, 9.729], [6.307, 5.212, 5.675], [8.141, 7.256, 4.326], [3.917, 3.874, 6.452], [8.835, 4.044, 9.347], [4.395, 6.278, 7.551], [0.169, 1.932, 4.493], [4.505, 0.123, 3.262], [6.259, 3.609, 0.857], [3.804, 2.857, 2.24], [1.863, 5.069, 2.146], [8.176, 2.896, 6.011], [1.78, 0.849, 2.425], [8.13, 1.704, 0.31], [5.058, 5.066, 3.134], [2.293, 3.774, 4.59], [5.681, 0.643, 0.746], [9.528, 9.429, 3.195], [6.777, 8.558, 2.158], [9.426, 6.656, 1.362], [0.519, 6.168, 4.081], [6.947, 9.628, 4.882], [6.188, 3.704, 7.994], [7.498, 8.848, 9.621], [8.119, 4.558, 3.777], [1.871, 9.663, 5.024], [8.01, 0.559, 7.201], [6.665, 6.049, 9.28], [0.653, 0.231, 7.337], [3.91, 5.269, 0.522], [9.764, 3.244, 1.815], [7.178, 7.95, 7.022], [9.071, 5.602, 6.236], [5.499, 0.113, 7.107], [1.823, 5.42, 6.78], [1.896, 3.798, 9.715], [4.93, 8.412, 9.933], [3.164, 1.135, 9.372], [0.376, 8.778, 0.005], [2.609, 8.364, 7.208], [9.264, 6.819, 8.664], [5.531, 2.211, 5.09], [2.296, 7.87, 2.522]], "Si": [[2.279, 5.113, 0.553], [9.369, 2.763, 0.303], [6.915, 9.475, 6.604], [9.482, 6.789, 5.177], [0.127, 7.187, 0.037], [2.321, 3.944, 6.198], [1.33, 9.079, 6.461], [6.241, 9.072, 0.694]]}}, "run_times": ["a learned potential's quench at 7 K/ps in LAMMPS, 4 melts to a run, 4 runs (396 atoms): 4,157 to 4,223 s each on 4 vCPUs (AMD EPYC).", "a learned potential's quench of 6 small cells in LAMMPS (77 atoms): 293 s on 4 vCPUs (AMD EPYC).", "r²SCAN relaxation, 6 runs (77 to 82 atoms): 19 to 40 s each on 16 vCPUs (Intel Xeon).", "r²SCAN single point, 6 runs (77 to 82 atoms): 8 to 19 s each on 16 vCPUs (Intel Xeon).", "HSE06 single point, 6 runs (77 to 82 atoms): 20 to 64 s each on 16 vCPUs (Intel Xeon)."]}